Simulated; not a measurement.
{"formula": "Ta2RuTe4", "space_group": "P-1", "property": "plasma frequency and Fermi velocity", "method": {"name": "r²SCAN+rVV10", "program": "The DFT code and BoltzTraP2 26.3.1", "known_error": "In our tests on 28 metals, its plasma frequencies missed the measured ones by 13% in the median and were mostly too high, most of all in the magnets Fe and FeSn, at 1.7 and 2.6 times the measured."}, "notes": ["BoltzTraP2 interpolated the bands from 820 irreducible k-points. The sums over the Fermi surface are at 300 K, without spin–orbit coupling. The plasma frequency is Drude's, unscreened. All electrons are taken to have one mean free path λ, which isn't calculated. Correlations that make electrons heavier are left out."], "values": {"plasma_frequency_eV": 1.57, "rms_fermi_velocity_1e5_m_per_s": 2.43, "resistivity_times_mean_free_path_1e-16_ohm_m2": 54.1, "lowest_plasma_frequency_eV": 1.29, "highest_plasma_frequency_eV": 1.8, "resistivity_times_mean_free_path_along_best_axis_1e-16_ohm_m2": 47.3, "resistivity_times_mean_free_path_along_worst_axis_1e-16_ohm_m2": 65.1}, "structure": {"cell": {"a": 7.165, "b": 7.159, "c": 7.203, "alpha": 93.76, "beta": 93.81, "gamma": 92.27}, "sites": [["Ru", "2i", 0.0455, 0.4085, 0.251], ["Ta", "2i", 0.0812, 0.77, 0.4555], ["Ta", "2i", 0.2721, 0.4668, 0.5917], ["Te", "2i", 0.1189, 0.2849, 0.8875], ["Te", "2i", 0.2485, 0.1212, 0.3899], ["Te", "2i", 0.2836, 0.7989, 0.8015], ["Te", "2i", 0.3681, 0.6165, 0.2592]], "relaxed_in": "r²SCAN+rVV10", "starting_structure": "a guess, made by putting other elements into another crystal's structure, and relaxing or resizing it with learned potentials"}, "ground_state": {"method": "r²SCAN+rVV10", "program": "dft", "energy_above_hull_meV_per_atom": 11, "magnetic_order": "none"}, "notes_on_the_results": {"notes": ["The plasma frequency is 1.80 eV at 18° from c, 1.59 at 23° from [1−11] and 1.29 at 19° from [110], with a root mean square of 1.57. On their own k-mesh, these sums have 0.42 states per eV and atom at the Fermi level.", "The resistivity times λ is 47.3 × 10⁻¹⁶ Ω m² at 21° from [1−10], 52.9 at 18° from the normal to the ab plane and 65.1 at 23° from [110], with a harmonic mean of 54.1."]}, "run_times": {"this_property": ["r²SCAN+rVV10 single point with band energies, 5 runs (14 atoms, 128 k-points): from 27 s (bands at 114 k-points) to 65 s (bands at 820 k-points) on 16 vCPUs (AMD EPYC), summing to 3.5 min.", "BoltzTraP2, band interpolation and Boltzmann transport, 3 runs (14 atoms, 5 bands): from 2 s (114 irreducible k-points) to 3 s (820 irreducible k-points) on 4 vCPUs (AMD EPYC), summing to 7 s.", "Together these used 57 vCPU-minutes."]}}